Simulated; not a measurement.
{"material": "Ia-3 Y₂O₃(110) on P-4m2 AlInAs₂(112) [zincblende (110)]", "family": "junctions of semiconductors and insulators", "design": {"substrate": "AlInAs2", "film": "Y2O3", "fit": 1}, "method": "One abrupt interface between two stoichiometric slabs in vacuum, at 0 K, with the film strained to the substrate. Indices are on the axes of each space group's standard setting. Each crystal was relaxed beforehand in r²SCAN+rVV10 in VASP. The learned potential PET-MAD ranked its faces and endings, and with D3 chose the arrangement, and but for magnetic metals and some other magnets set the film's thinning and inner displacements and each slab's far face, which DFT holds as they are. r²SCAN+rVV10 in our DFT code (PAW, 480 eV, dipole correction) relaxed up to 6 Å on each side of the interface, and the same atoms of each slab alone, for up to three pairs of endings. The values are those of the pair with the highest work of separation less the cost of its two cuts, which is the potential's less what the bare slabs gain in DFT. Band edges are those of the unstrained bulk crystals in HSE06, plus any spin–orbit shift from r²SCAN in VASP, lined up by the atoms' potentials in each slab's middle, and followed to the interface along any field there.", "check_against_measurements": {"summary": "The valence offsets were compared with published measurements on 103 pairs, whatever face was measured, and the conduction offsets on 40, many of them derived from measured gaps. They were 0.91 and 0.93 eV off (root mean square). Half of the valence offsets were within 0.38 eV, but 19 missed by over 1 eV, and the worst by 3.9 eV. Sorted afterwards, those with a face that is said to be made neutral by a partly filled plane, or with a warning of a field, did no better than predicting no change, and those with a gap of over 6 eV were about 1.2 eV off. The work and the dipole are unchecked. About a fifth of the library was added after this comparison: most of its magnets, ordered alloys and semimetals, every crystal of over 24 atoms, and those with Pr, Nd or a noble gas.", "properties": {"valence offset": {"bar": "missed, with a mean error in a change of 0.92 eV, against a bar of 0.35 and 1.76 for predicting no change", "least_change_taken_as_resolved": "0.95 eV"}, "conduction offset": {"bar": "missed, with a mean error in a change of 0.70 eV, against a bar of 0.35 and 1.42 for predicting no change", "least_change_taken_as_resolved": "0.95 eV"}}}, "warnings": ["AlInAs₂ is a small ordered cell, which stands for a crystal whose mixed atoms are usually disordered. Its gap and band edges may differ from a random one's by a few tenths of an eV.", "Only those faces of Y₂O₃ that have small cells were tried, so it may have one of lower energy.", "Nothing tests how far the two crystals would react in time, or whether this interface could be grown. Other faces, endings or oxygen contents can give very different values."], "caution": "Some of these results are doubtful; see the notes after them.", "substrate": {"formula": "AlInAs2", "space_group": "P-4m2", "lattice_lengths_A": [4.14, 4.14, 5.898], "face": "(112)", "cells_in_the_ending": 1, "outer_planes_before_relaxing": "AlInAs₂, AlInAs₂ at 2.2 Å", "on_the_relaxed_bare_face": "each element's outermost atom lies at a depth of 0.0 Å for As, 0.7 Å for In and 0.8 Å for Al", "hse06_gap_eV": 1.4, "r2scan_rvv10_gap_without_spin_orbit_coupling_eV": 1.22, "spin_orbit_coupling_included": true, "bare_ionisation_energy_eV": 5.35, "bare_electron_affinity_eV": 3.95}, "film": {"formula": "Y2O3", "space_group": "Ia-3", "lattice_lengths_A": [10.585, 10.585, 10.585], "face": "(110)", "cells_in_the_ending": 1, "outer_planes_before_relaxing": "Y₃O₃, YO₃ at 0.4 Å, YO₃ at 1.9 Å, Y₃O₂ at 2.2 Å", "on_the_relaxed_bare_face": "each element's outermost atom lies at a depth of 0.0 Å for O and 0.0 Å for Y", "note": "The lattice lengths are the unstrained crystal's, and the bare levels the strained film's.", "hse06_gap_eV": 5.68, "r2scan_rvv10_gap_without_spin_orbit_coupling_eV": 4.61, "spin_orbit_coupling_included": true, "bare_ionisation_energy_eV": 5.86, "bare_electron_affinity_eV": 0.18}, "fit": "2 cells of Y₂O₃(110) on 3 of AlInAs₂(112), with [001] along [20-1], in 146.0 Å² and 332 atoms; the film is strained by −3.8% and −4.2% in the plane and +3.9% along its normal", "values": {"valence_offset_eV": -2.39, "conduction_offset_eV": 1.89, "work_of_separation_J_per_m2": 0.86, "shortest_distance_across_A": 1.77, "interface_dipole_eV": -1.89, "alignment": "straddling (type I), with the lower conduction edge in AlInAs₂ and the higher valence edge in AlInAs₂"}, "standard_errors": {}, "definitions": {"valence_offset_eV": "The film's valence edge less the substrate's.", "conduction_offset_eV": "The film's conduction edge less the substrate's.", "work_of_separation_J_per_m2": "The energy to part the interface into two relaxed slabs, with the film still strained.", "shortest_distance_across_A": "The shortest distance between an atom of the substrate and one of the film.", "interface_dipole_eV": "How far joining raises the film's levels against the substrate's, from where a common vacuum level puts them."}, "search": ["the learned potential PET-MAD, with D3's dispersion, relaxed 32 placings of 2 pairs of endings, and has a work of separation of 0.92 J/m² for this one", "AlInAs₂ ends, before relaxing and in one cell of its face, in AlInAs₂, AlInAs₂ at 2.2 Å", "Y₂O₃ ends, before relaxing and in one cell of its face, in Y₃O₃, YO₃ at 0.4 Å, YO₃ at 1.9 Å, Y₃O₂ at 2.2 Å", "AlInAs₂'s indices are on its ordered cell's axes, and its (112) is the (110) face of its parent zincblende"], "other_endings": ["in the same DFT with Y₂O₃ ending in YO₃, Y₃O₂ at 0.4 Å, O at 0.6 Å, Y₃O₃ at 2.1 Å, which ranks 0.16 J/m² behind: valence offset −2.02 eV, conduction offset +2.26 eV, dipole −1.31 eV and work of separation 0.71 J/m², with a bare ionisation energy of 6.06 eV for Y₂O₃ and O–Al nearest across (its joined cell's furthest atom, of O, moved 1.23 Å; less sure, for a rearranged joined cell)"], "bonding": "shortest distance across 1.77 Å (O–Al, the film's atom first); contacts within 1.17 times their covalent radii and 0.7 Å of both atoms' shortest: O–Al 1.4 per nm² at 1.77–1.78 Å, O–In 0.7 per nm² at 2.21 Å, Y–As 5.5 per nm² at 2.93–3.47 Å, Y–In 1.4 per nm² at 3.26–3.58 Å", "structure": {"cell_A": [[5.855, 8.311, 0.0], [-11.709, 8.311, 0.0], [0.0, 0.0, 56.0]], "symbols": "As In Al As As In Al As As In Al As As In Al As As In Al As As In Al As As In Al As As In Al As As In Al As As In Al As As In Al As As In Al As As In Al As As In Al As As In Al As As In Al As As In Al As As In Al As As In Al As As In Al As As In Al As As In Al As As In Al As As In Al As As In Al As As In Al As As In Al As As In Al As As In Al As As In Al As As In Al As As In Al As As In Al As O Y O O Y Y O O Y O Y O O O Y Y O O O Y O Y O O Y Y O O Y O Y O O O Y Y O O O Y O Y O O Y Y O O Y O Y O O O Y Y O O O Y O Y O O Y Y O O Y O Y O O O Y Y O O O Y O Y O O Y Y O O Y O Y O O O Y Y O O O Y O Y O O Y Y O O Y O Y O O O Y Y O O O Y O Y O O Y Y O O Y O Y O O O Y Y O O O Y O Y O O Y Y O O Y O Y O O O Y Y O O O Y O Y O O Y Y O O Y O Y O O O Y Y O O O Y O Y O O Y Y O O Y O Y O O O Y Y O O O Y", "substrate_atoms": 132, "positions_from_the_learned_potential_A": [[-1.55, 10.13, 7.29], [-6.28, 12.36, 8.05], [-6.29, 8.14, 8.1], [-7.6, 6.2, 7.46], [-10.25, 8.08, 9.61], [-2.91, 10.24, 9.57], [-2.93, 14.41, 9.62], [-4.37, 12.41, 9.81], [-7.33, 6.02, 11.65], [-5.88, 16.51, 11.79], [-5.87, 12.34, 11.78], [-1.5, 10.36, 11.82], [-4.39, 12.27, 13.75], [-2.93, 14.44, 13.84], [-2.93, 10.28, 13.84], [-10.25, 8.29, 13.93], [-1.46, 10.21, 15.83], [-0.0, 12.37, 15.92], [-5.85, 16.53, 15.92], [-7.32, 6.23, 16.0], [-10.25, 8.14, 17.9], [-2.93, 10.31, 17.99], [-2.93, 14.47, 17.99], [-4.39, 12.48, 18.08], [-7.32, 6.08, 19.98], [-5.85, 16.56, 20.07], [-0.0, 12.4, 20.07], [-1.46, 10.42, 20.16], [-4.39, 12.33, 22.06], [-2.93, 14.5, 22.15], [-2.93, 10.34, 22.15], [-4.39, 8.35, 22.24], [-1.45, 10.27, 24.14], [-5.85, 12.4, 24.23], [-11.69, 8.3, 24.26], [-7.33, 6.28, 24.33], [-10.32, 8.16, 26.32], [-2.9, 10.4, 26.32], [-2.99, 14.51, 26.29], [-4.42, 12.5, 26.43], [-7.61, 6.1, 28.38], [-6.3, 8.29, 27.89], [-5.92, 12.28, 28.39], [-1.49, 10.43, 28.57], [-7.4, 10.13, 7.29], [-0.42, 4.05, 8.05], [5.42, 8.14, 8.1], [4.11, 6.2, 7.46], [1.46, 8.08, 9.61], [-8.76, 10.24, 9.57], [2.93, 6.1, 9.62], [1.48, 4.1, 9.81], [-7.33, 14.33, 11.65], [-0.02, 8.2, 11.79], [-0.01, 4.03, 11.78], [-7.36, 10.36, 11.82], [1.46, 3.96, 13.75], [2.93, 6.12, 13.84], [-8.78, 10.28, 13.84], [1.46, 8.29, 13.93], [-7.32, 10.21, 15.83], [-5.85, 12.37, 15.92], [0.0, 8.22, 15.92], [-7.32, 14.54, 16.0], [1.46, 8.14, 17.9], [-8.78, 10.31, 17.99], [2.93, 6.16, 17.99], [1.46, 4.17, 18.08], [-7.32, 14.39, 19.98], [0.0, 8.25, 20.07], [-5.85, 12.4, 20.07], [-7.32, 10.42, 20.16], [1.46, 4.02, 22.06], [2.93, 6.19, 22.15], [-8.78, 10.34, 22.15], [-10.25, 8.35, 22.24], [-7.33, 10.25, 24.11], [-0.04, 4.14, 24.16], [-0.02, 8.25, 24.17], [-7.25, 14.61, 24.26], [1.57, 8.18, 26.07], [-8.86, 10.31, 26.22], [3.13, 6.22, 26.3], [1.6, 4.32, 26.21], [4.24, 6.04, 28.44], [5.7, 8.21, 28.55], [-0.26, 4.25, 27.68], [-7.57, 10.44, 28.44], [-1.55, 1.82, 7.29], [-0.42, 12.36, 8.05], [-0.43, 8.14, 8.1], [-1.75, 6.2, 7.46], [-4.4, 8.08, 9.61], [2.95, 10.24, 9.57], [-2.93, 6.1, 9.62], [-4.37, 4.1, 9.81], [-1.48, 6.02, 11.65], [-5.88, 8.2, 11.79], [-0.01, 12.34, 11.78], [-1.5, 2.05, 11.82], [-4.39, 3.96, 13.75], [-2.93, 6.12, 13.84], [2.93, 10.28, 13.84], [-4.39, 8.29, 13.93], [-1.46, 1.9, 15.83], [-0.0, 4.06, 15.92], [-5.85, 8.22, 15.92], [-1.46, 6.23, 16.0], [-4.39, 8.14, 17.9], [2.93, 10.31, 17.99], [-2.93, 6.16, 17.99], [-4.39, 4.17, 18.08], [-1.46, 6.08, 19.98], [-5.85, 8.25, 20.07], [-0.0, 4.09, 20.07], [-1.46, 2.11, 20.16], [-4.39, 4.02, 22.06], [-2.93, 6.19, 22.15], [2.93, 10.34, 22.15], [1.46, 8.35, 22.24], [-1.5, 1.96, 24.13], [-5.82, 4.14, 24.3], [-5.86, 8.27, 24.2], [-1.52, 6.28, 24.36], [-4.36, 8.21, 26.19], [-3.0, 2.16, 26.29], [-2.99, 6.16, 26.39], [-4.51, 4.24, 26.62], [-1.66, 6.08, 28.49], [-0.4, 8.21, 27.67], [-0.17, 12.52, 28.71], [-1.31, 2.21, 28.22], [-7.09, 12.02, 48.71], [-0.19, 5.69, 48.58], [1.97, 5.92, 48.66], [-1.56, 1.32, 48.54], [2.5, 3.68, 48.38], [5.45, 7.91, 48.3], [-5.24, 14.34, 48.54], [-0.02, 9.82, 48.15], [-6.54, 10.04, 48.14], [0.26, 3.72, 48.09], [-6.41, 13.17, 46.97], [-11.2, 8.87, 46.64], [-0.02, 6.58, 46.63], [4.44, 6.94, 46.68], [2.28, 6.52, 46.54], [-3.57, 10.75, 46.59], [1.97, 8.67, 46.35], [-8.6, 12.7, 46.39], [-5.7, 11.19, 46.39], [-0.27, 8.8, 46.23], [-2.7, 11.98, 44.91], [-6.19, 15.99, 44.82], [-5.62, 13.76, 44.83], [-8.49, 10.21, 44.63], [-6.31, 9.94, 44.57], [-0.46, 5.76, 44.56], [-1.21, 1.33, 44.52], [1.78, 6.08, 44.35], [2.35, 3.86, 44.31], [-1.16, 7.85, 44.24], [-3.55, 11.08, 42.91], [1.84, 8.67, 42.79], [4.78, 7.17, 42.77], [-5.8, 11.19, 42.76], [-6.09, 13.35, 42.63], [-0.3, 9.12, 42.63], [-8.23, 12.91, 42.51], [-3.82, 13.27, 42.49], [1.5, 2.68, 42.48], [2.62, 6.69, 42.35], [-9.97, 7.89, 41.01], [2.66, 9.86, 40.97], [-3.84, 10.05, 40.93], [1.48, 5.66, 40.75], [5.4, 7.85, 40.69], [2.47, 3.7, 40.69], [-8.25, 10.04, 40.63], [-5.86, 13.95, 40.45], [-3.57, 14.14, 40.41], [3.2, 7.8, 40.37], [-0.61, 9.0, 39.03], [-8.27, 13.02, 38.9], [-5.88, 10.74, 38.89], [1.46, 2.79, 38.87], [-3.6, 10.65, 38.75], [2.31, 6.58, 38.75], [-3.89, 12.82, 38.62], [-11.55, 8.53, 38.61], [0.17, 7.03, 38.59], [-6.15, 12.93, 38.47], [3.16, 7.84, 37.12], [-9.12, 11.85, 37.08], [0.24, 9.62, 37.04], [-5.57, 14.36, 36.87], [-0.46, 5.77, 36.8], [-6.31, 9.93, 36.8], [1.72, 5.49, 36.74], [-4.08, 10.23, 36.57], [5.28, 8.01, 36.53], [-7.0, 12.01, 36.48], [2.33, 6.96, 35.12], [-4.01, 12.81, 35.04], [1.81, 2.99, 35.04], [0.06, 7.06, 35.01], [-0.21, 9.21, 34.85], [-6.14, 13.27, 34.86], [-11.16, 8.75, 34.77], [2.08, 9.17, 34.69], [4.48, 6.84, 34.68], [-3.21, 10.86, 34.57], [-7.0, 12.0, 33.19], [-0.27, 5.72, 33.23], [1.99, 5.91, 33.2], [-1.32, 1.45, 32.86], [2.46, 3.74, 32.97], [-6.19, 16.1, 32.87], [-5.31, 14.1, 32.86], [0.05, 9.81, 32.69], [-6.58, 9.91, 32.8], [0.28, 3.64, 32.61], [-6.61, 13.21, 31.29], [-11.18, 8.88, 30.52], [0.01, 6.57, 31.23], [4.27, 6.86, 31.48], [2.24, 6.47, 30.95], [-3.54, 10.75, 30.98], [1.83, 8.65, 30.86], [3.0, 4.34, 30.98], [-5.15, 12.05, 29.97], [-0.35, 8.61, 30.9], [-4.17, 3.71, 48.71], [-3.11, 14.0, 48.58], [-6.81, 5.92, 48.66], [-4.49, 9.63, 48.54], [-0.43, 11.99, 48.38], [-3.33, 7.91, 48.3], [-2.31, 6.03, 48.54], [-8.8, 9.82, 48.15], [2.24, 10.04, 48.14], [-2.67, 12.03, 48.09], [-3.49, 4.86, 46.97], [-2.42, 8.87, 46.64], [-8.81, 6.58, 46.63], [-4.34, 6.94, 46.68], [-6.5, 6.52, 46.54], [-0.64, 2.44, 46.59], [-6.81, 8.67, 46.35], [-5.68, 4.39, 46.39], [-2.77, 2.88, 46.39], [-9.06, 8.8, 46.23], [0.22, 3.67, 44.91], [-3.26, 7.68, 44.82], [-2.69, 5.45, 44.83], [0.29, 10.21, 44.63], [2.47, 9.94, 44.57], [-3.39, 14.07, 44.56], [-4.13, 9.64, 44.52], [-7.0, 6.08, 44.35], [-0.57, 12.17, 44.31], [-9.94, 7.85, 44.24], [-0.62, 2.77, 42.91], [-6.94, 8.67, 42.79], [-4.0, 7.17, 42.77], [-2.88, 2.88, 42.76], [-3.17, 5.04, 42.63], [-9.08, 9.12, 42.63], [-5.3, 4.6, 42.51], [-0.89, 4.96, 42.49], [-1.42, 10.99, 42.48], [-6.16, 6.69, 42.35], [-1.19, 7.89, 41.01], [-6.12, 9.86, 40.97], [-0.91, 1.74, 40.93], [-7.3, 5.66, 40.75], [-3.38, 7.85, 40.69], [-0.46, 12.01, 40.69], [0.53, 10.04, 40.63], [-2.93, 5.64, 40.45], [-0.65, 5.83, 40.41], [-5.58, 7.8, 40.37], [-9.39, 9.0, 39.03], [-5.35, 4.71, 38.9], [-2.95, 2.43, 38.89], [-1.47, 11.1, 38.87], [-0.68, 2.34, 38.75], [-6.47, 6.58, 38.75], [-0.97, 4.51, 38.62], [-2.77, 8.53, 38.61], [-8.61, 7.03, 38.59], [-3.22, 4.62, 38.47], [-5.63, 7.84, 37.12], [-0.34, 11.85, 37.08], [-8.54, 9.62, 37.04], [-2.64, 6.05, 36.87], [-3.39, 14.08, 36.8], [2.47, 9.93, 36.8], [-7.06, 5.49, 36.74], [-1.16, 1.92, 36.57], [-3.5, 8.01, 36.53], [-4.07, 3.7, 36.48], [-6.47, 6.87, 35.15], [-1.12, 4.5, 35.02], [-1.05, 11.37, 34.92], [-8.73, 7.02, 35.0], [-9.07, 9.18, 34.91], [-3.25, 4.97, 34.83], [-2.39, 8.81, 34.74], [-6.77, 9.07, 34.76], [-4.36, 6.85, 34.74], [-0.32, 2.52, 34.58], [-4.15, 3.84, 33.11], [-3.18, 14.03, 33.2], [-6.74, 5.84, 33.15], [-4.44, 10.0, 32.88], [-0.44, 11.98, 32.83], [-3.45, 7.88, 32.89], [-2.4, 5.96, 32.88], [-8.89, 9.8, 32.7], [2.34, 9.99, 32.48], [-2.63, 11.99, 32.43], [-3.47, 4.99, 31.22], [-2.41, 9.0, 31.34], [-8.8, 6.95, 31.46], [-4.51, 6.9, 31.3], [-6.58, 6.6, 31.06], [-0.6, 2.47, 31.04], [-6.74, 8.77, 31.01], [-5.63, 4.41, 30.44], [-2.57, 3.07, 31.01], [-8.95, 8.88, 30.72]], "relaxed_positions_A": [[-1.55, 10.13, 7.29], [-6.28, 12.36, 8.05], [-6.29, 8.14, 8.1], [-7.6, 6.2, 7.46], [-10.25, 8.08, 9.61], [-2.91, 10.24, 9.57], [-2.93, 14.41, 9.62], [-4.37, 12.41, 9.81], [-7.33, 6.02, 11.65], [-5.88, 16.51, 11.79], [-5.87, 12.34, 11.78], [-1.5, 10.36, 11.82], [-4.39, 12.27, 13.75], [-2.93, 14.44, 13.84], [-2.93, 10.28, 13.84], [-10.25, 8.29, 13.93], [-1.46, 10.21, 15.83], [0.0, 12.37, 15.92], [-5.85, 16.53, 15.92], [-7.32, 6.23, 16.0], [-10.25, 8.14, 17.9], [-2.93, 10.31, 17.99], [-2.93, 14.47, 17.99], [-4.39, 12.48, 18.08], [-7.32, 6.08, 19.98], [-5.85, 16.56, 20.07], [0.0, 12.4, 20.07], [-1.46, 10.42, 20.16], [-4.39, 12.33, 22.06], [-2.93, 14.5, 22.15], [-2.93, 10.34, 22.15], [-4.39, 8.35, 22.24], [-1.45, 10.26, 24.14], [-5.84, 12.4, 24.24], [-11.69, 8.29, 24.26], [-7.32, 6.28, 24.31], [-10.32, 8.15, 26.31], [-2.9, 10.4, 26.32], [-2.97, 14.52, 26.28], [-4.41, 12.51, 26.43], [-7.62, 6.12, 28.38], [-6.3, 8.33, 27.96], [-5.91, 12.28, 28.39], [-1.49, 10.43, 28.58], [-7.4, 10.13, 7.29], [-0.42, 4.05, 8.05], [5.42, 8.14, 8.1], [4.11, 6.2, 7.46], [1.46, 8.08, 9.61], [-8.76, 10.24, 9.57], [2.93, 6.1, 9.62], [1.48, 4.1, 9.81], [-7.33, 14.33, 11.65], [-0.02, 8.2, 11.79], [-0.01, 4.03, 11.78], [-7.36, 10.36, 11.82], [1.46, 3.96, 13.75], [2.93, 6.12, 13.84], [-8.78, 10.28, 13.84], [1.46, 8.29, 13.93], [-7.32, 10.21, 15.83], [-5.85, 12.37, 15.92], [0.0, 8.22, 15.92], [-7.32, 14.54, 16.0], [1.46, 8.14, 17.9], [-8.78, 10.31, 17.99], [2.93, 6.16, 17.99], [1.46, 4.17, 18.08], [-7.32, 14.39, 19.98], [0.0, 8.25, 20.07], [-5.85, 12.4, 20.07], [-7.32, 10.42, 20.16], [1.46, 4.02, 22.06], [2.93, 6.19, 22.15], [-8.78, 10.34, 22.15], [-10.25, 8.35, 22.24], [-7.32, 10.25, 24.11], [-0.04, 4.13, 24.17], [-0.02, 8.25, 24.17], [-7.25, 14.6, 24.26], [1.58, 8.18, 26.08], [-8.85, 10.3, 26.23], [3.12, 6.21, 26.3], [1.6, 4.3, 26.22], [4.26, 6.04, 28.44], [5.67, 8.23, 28.52], [-0.3, 4.25, 27.65], [-7.59, 10.48, 28.46], [-1.55, 1.82, 7.29], [-0.42, 12.36, 8.05], [-0.43, 8.14, 8.1], [-1.75, 6.2, 7.46], [-4.4, 8.08, 9.61], [2.95, 10.24, 9.57], [-2.93, 6.1, 9.62], [-4.37, 4.1, 9.81], [-1.48, 6.02, 11.65], [-5.88, 8.2, 11.79], [-0.01, 12.34, 11.78], [-1.5, 2.05, 11.82], [-4.39, 3.96, 13.75], [-2.93, 6.12, 13.84], [2.93, 10.28, 13.84], [-4.39, 8.29, 13.93], [-1.46, 1.9, 15.83], [0.0, 4.06, 15.92], [-5.85, 8.22, 15.92], [-1.46, 6.23, 16.0], [-4.39, 8.14, 17.9], [2.93, 10.31, 17.99], [-2.93, 6.16, 17.99], [-4.39, 4.17, 18.08], [-1.46, 6.08, 19.98], [-5.85, 8.25, 20.07], [0.0, 4.09, 20.07], [-1.46, 2.11, 20.16], [-4.39, 4.02, 22.06], [-2.93, 6.19, 22.15], [2.93, 10.34, 22.15], [1.46, 8.35, 22.24], [-1.5, 1.96, 24.14], [-5.83, 4.13, 24.3], [-5.86, 8.27, 24.21], [-1.52, 6.29, 24.35], [-4.37, 8.21, 26.22], [-3.01, 2.17, 26.29], [-3.0, 6.16, 26.38], [-4.54, 4.25, 26.62], [-1.67, 6.09, 28.48], [-0.4, 8.22, 27.68], [-0.21, 12.52, 28.72], [-1.36, 2.23, 28.25], [-7.09, 12.02, 48.72], [-0.19, 5.68, 48.59], [1.97, 5.92, 48.67], [-1.56, 1.31, 48.55], [2.5, 3.68, 48.38], [5.45, 7.9, 48.31], [-5.24, 14.34, 48.55], [-0.02, 9.81, 48.16], [-6.54, 10.03, 48.15], [0.26, 3.71, 48.1], [-6.41, 13.17, 46.98], [-11.2, 8.87, 46.65], [-0.02, 6.57, 46.64], [4.44, 6.94, 46.69], [2.28, 6.51, 46.55], [-3.57, 10.74, 46.6], [1.97, 8.66, 46.36], [-8.6, 12.7, 46.4], [-5.69, 11.18, 46.4], [-0.27, 8.8, 46.24], [-2.7, 11.98, 44.92], [-6.19, 15.98, 44.83], [-5.62, 13.76, 44.84], [-8.49, 10.21, 44.64], [-6.31, 9.94, 44.58], [-0.46, 5.75, 44.57], [-1.21, 1.33, 44.52], [1.78, 6.07, 44.36], [2.35, 3.86, 44.32], [-1.16, 7.85, 44.24], [-3.55, 11.07, 42.92], [1.84, 8.66, 42.8], [4.78, 7.16, 42.78], [-5.8, 11.18, 42.76], [-6.09, 13.35, 42.64], [-0.3, 9.11, 42.64], [-8.23, 12.91, 42.52], [-3.82, 13.26, 42.5], [1.5, 2.67, 42.49], [2.62, 6.69, 42.36], [-9.97, 7.89, 41.02], [2.66, 9.86, 40.98], [-3.84, 10.05, 40.93], [1.48, 5.66, 40.76], [5.4, 7.84, 40.7], [2.47, 3.69, 40.7], [-8.25, 10.03, 40.64], [-5.86, 13.95, 40.46], [-3.57, 14.14, 40.42], [3.2, 7.8, 40.38], [-0.61, 9.0, 39.04], [-8.27, 13.01, 38.91], [-5.88, 10.73, 38.9], [1.46, 2.78, 38.88], [-3.6, 10.65, 38.76], [2.31, 6.57, 38.76], [-3.89, 12.81, 38.63], [-11.55, 8.53, 38.62], [0.18, 7.02, 38.6], [-6.15, 12.92, 38.48], [3.16, 7.83, 37.13], [-9.12, 11.84, 37.09], [0.24, 9.62, 37.05], [-5.57, 14.36, 36.88], [-0.46, 5.76, 36.81], [-6.31, 9.92, 36.81], [1.72, 5.48, 36.75], [-4.08, 10.22, 36.58], [5.28, 8.0, 36.54], [-7.0, 12.01, 36.49], [2.33, 6.95, 35.13], [-4.0, 12.8, 35.05], [1.82, 2.98, 35.05], [0.06, 7.05, 35.02], [-0.21, 9.21, 34.85], [-6.14, 13.26, 34.87], [-11.16, 8.75, 34.78], [2.08, 9.16, 34.7], [4.47, 6.84, 34.69], [-3.21, 10.85, 34.57], [-6.99, 12.0, 33.2], [-0.26, 5.71, 33.24], [2.0, 5.9, 33.21], [-1.32, 1.44, 32.88], [2.47, 3.74, 32.97], [-6.19, 16.1, 32.9], [-5.3, 14.1, 32.89], [0.05, 9.8, 32.7], [-6.58, 9.9, 32.79], [0.29, 3.64, 32.62], [-6.59, 13.21, 31.3], [-11.17, 8.89, 30.51], [0.01, 6.57, 31.25], [4.28, 6.86, 31.49], [2.25, 6.47, 30.96], [-3.54, 10.74, 30.98], [1.84, 8.65, 30.87], [3.01, 4.34, 30.99], [-5.15, 12.04, 29.97], [-0.35, 8.61, 30.91], [-4.17, 3.71, 48.72], [-3.11, 13.99, 48.59], [-6.81, 5.92, 48.67], [-4.49, 9.62, 48.55], [-0.43, 11.99, 48.38], [-3.33, 7.9, 48.31], [-2.31, 6.03, 48.55], [-8.8, 9.81, 48.16], [2.24, 10.03, 48.15], [-2.67, 12.02, 48.1], [-3.49, 4.86, 46.98], [-2.42, 8.87, 46.65], [-8.81, 6.57, 46.64], [-4.34, 6.94, 46.69], [-6.5, 6.51, 46.55], [-0.64, 2.43, 46.6], [-6.81, 8.66, 46.36], [-5.68, 4.38, 46.4], [-2.77, 2.87, 46.4], [-9.06, 8.8, 46.24], [0.22, 3.67, 44.92], [-3.26, 7.67, 44.83], [-2.69, 5.45, 44.84], [0.29, 10.21, 44.64], [2.47, 9.94, 44.58], [-3.39, 14.06, 44.57], [-4.13, 9.64, 44.52], [-7.0, 6.07, 44.36], [-0.57, 12.17, 44.32], [-9.94, 7.85, 44.24], [-0.62, 2.76, 42.92], [-6.94, 8.66, 42.8], [-4.0, 7.16, 42.78], [-2.88, 2.87, 42.76], [-3.17, 5.04, 42.64], [-9.08, 9.11, 42.64], [-5.3, 4.6, 42.52], [-0.89, 4.95, 42.5], [-1.42, 10.98, 42.49], [-6.16, 6.69, 42.36], [-1.19, 7.89, 41.02], [-6.12, 9.86, 40.98], [-0.91, 1.74, 40.93], [-7.3, 5.66, 40.76], [-3.38, 7.84, 40.7], [-0.46, 12.0, 40.7], [0.53, 10.03, 40.64], [-2.93, 5.64, 40.46], [-0.65, 5.83, 40.42], [-5.58, 7.8, 40.38], [-9.39, 9.0, 39.04], [-5.35, 4.7, 38.91], [-2.95, 2.42, 38.9], [-1.47, 11.09, 38.88], [-0.68, 2.34, 38.76], [-6.47, 6.57, 38.76], [-0.97, 4.5, 38.63], [-2.77, 8.53, 38.62], [-8.61, 7.02, 38.6], [-3.22, 4.61, 38.48], [-5.63, 7.83, 37.13], [-0.34, 11.84, 37.09], [-8.54, 9.62, 37.05], [-2.64, 6.05, 36.88], [-3.39, 14.07, 36.81], [2.47, 9.92, 36.81], [-7.06, 5.48, 36.75], [-1.16, 1.91, 36.58], [-3.5, 8.0, 36.54], [-4.07, 3.7, 36.49], [-6.47, 6.88, 35.16], [-1.12, 4.49, 35.03], [-1.05, 11.36, 34.93], [-8.73, 7.02, 35.01], [-9.06, 9.17, 34.91], [-3.25, 4.97, 34.84], [-2.38, 8.8, 34.76], [-6.76, 9.07, 34.76], [-4.36, 6.85, 34.75], [-0.31, 2.52, 34.6], [-4.16, 3.83, 33.12], [-3.18, 14.02, 33.22], [-6.74, 5.83, 33.18], [-4.44, 9.99, 32.89], [-0.44, 11.97, 32.85], [-3.45, 7.88, 32.91], [-2.39, 5.95, 32.91], [-8.89, 9.79, 32.7], [2.34, 10.0, 32.5], [-2.63, 11.98, 32.45], [-3.47, 4.98, 31.24], [-2.4, 9.0, 31.37], [-8.79, 6.94, 31.48], [-4.51, 6.89, 31.32], [-6.58, 6.59, 31.07], [-0.59, 2.45, 31.07], [-6.73, 8.76, 30.98], [-5.63, 4.41, 30.44], [-2.56, 3.08, 31.05], [-8.96, 8.86, 30.72]], "largest_force_eV_per_A": 0.042}, "notes_on_the_results": {"warnings": ["In the slab of Y₂O₃, the elements' potentials have shifted from the bulk's by amounts that differ by 0.34 eV, and their mean places its edges.", "The joined cell has rearranged, moving an atom of O in Y₂O₃ by 1.3 Å, and another search could end elsewhere."]}, "run_times": ["structure search with the learned potential PET-MAD and D3 (332 atoms): 1,019 s on 16 vCPUs (AMD EPYC).", "r²SCAN+rVV10 potentials and edges of a bulk crystal in our DFT code, 2 runs (4 to 40 atoms): 4 to 9 s each on 16 vCPUs (AMD EPYC).", "HSE06 band edges of a bulk crystal in our DFT code (4 atoms): 7 s on 16 vCPUs (AMD EPYC).", "HSE06 band edges of a bulk crystal in our DFT code (40 atoms): 12 s on 60 vCPUs (AMD EPYC).", "r²SCAN+rVV10 relaxation of a slab in our DFT code, 5 runs (132 to 332 atoms): 283 to 2,200 s each on 16 vCPUs (AMD EPYC, Intel Xeon).", "r²SCAN+rVV10 single point of a slab in our DFT code, 5 runs (132 to 332 atoms): 82 to 533 s each on 16 vCPUs (AMD EPYC)."]}